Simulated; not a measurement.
{"formula": "CsScNpSe5", "space_group": "Cmcm", "property": "effective masses", "method": {"name": "r²SCAN+rVV10 without spin–orbit coupling or phonons, as the bare bands' conductivity masses, averaged over each edge's carriers at 300 K", "program": "The DFT code and BoltzTraP2 26.3.1", "known_error": "We have no test on magnets or on bands as narrow as its electrons', whose masses depend strongly on the functional, and whose real carriers often hop as small polarons."}, "notes": ["A carrier's mass is the harmonic mean over directions.", "The distance to the next band is the least at one k-point, among the states within 0.1 eV of the edge.", "A density-of-states mass is that of one band with both spins which would hold as many carriers.", "The moments are held in their order, which a real crystal may have lost at 300 K. Another order, even of nearly the same energy, can halve or double a heavy mass.", "Values are capped at 50 mₑ. A heavier mass is only rough, and the interpolation's noise can make it far too light.", "In reality an actinide's 5f bands are much changed by spin–orbit coupling and by correlation, which are left out, so the figures for any edge that is made of them are only a rough guide.", "Coordinates of k are in the reciprocal axes of the conventional cell.", "The remaining notes are on the crystal's structure and ground state.", "A partly filled 5f shell has several states in r²SCAN, and a calculation can end in one that is up to 0.1 eV per atom above the lowest, with another gap and another ranking of the magnetic orders.", "The ground state's moments on neptunium are the spins alone, without the orbital moments that spin–orbit coupling brings. The real moments on neptunium, and their order, may be quite different, or they may vanish.", "r²SCAN puts the filled 5f levels of neptunium too high and the empty ones too low, so the real gap may be much wider than r²SCAN's.", "r²SCAN+rVV10 can choose the wrong magnetic order, or give one to a crystal that really has none."], "caution": "Some of these results are doubtful; see the notes after them.", "values": {"electron_mass_mₑ": 11, "electron_masses_by_direction_mₑ": {"along a": 4.1, "along c": 27, "along b": "over 50"}, "electron_density_of_states_mass_mₑ": 8.9, "effective_density_of_conduction_states_at_300_K_per_cm3": 6.6e+20, "conduction_bottom_at": "zone-boundary point k = (0.5, 0.5, 0.5)", "distance_to_the_next_conduction_band_of_its_spin_eV": 0.0, "distance_to_the_conduction_bottom_of_the_other_spin_eV": 0.89, "hole_mass_mₑ": 0.46, "hole_masses_by_direction_mₑ": {"along a": 0.2, "along c": 0.67, "along b": 7.9}, "hole_density_of_states_mass_mₑ": 0.5, "effective_density_of_valence_states_at_300_K_per_cm3": 8.8e+18, "valence_top_at": "Γ", "distance_to_the_next_valence_band_of_its_spin_eV": 0.41, "distance_to_the_valence_top_of_the_other_spin_eV": 0.58}, "structure": {"cell": {"a": 4.038, "b": 21.338, "c": 10.614}, "sites": [["Cs", "4c", 0, 0.1605, 0.25], ["Sc", "4a", 0, 0, 0], ["Np", "4c", 0, 0.382, 0.25], ["Se", "4c", 0, 0.9791, 0.25], ["Se", "8f", 0, 0.2013, 0.6389], ["Se", "8f", 0, 0.4152, 0.5153]], "relaxed_in": "r²SCAN+rVV10", "starting_structure": "a guess, made by putting other elements into another crystal's structure, and relaxing or resizing it with learned potentials"}, "ground_state": {"method": "r²SCAN+rVV10", "program": "dft", "energy_above_hull_meV_per_atom": 0, "magnetic_order": "ferromagnetic", "kind_of_order_is_decided_in_this_method": false}, "notes_on_the_results": {"notes": ["Electrons, whose edge lies at the zone-boundary point k = (0.5, 0.5, 0.5): 4.12 mₑ along a, 27.3 along c and 190 along b, with a harmonic mean of 10.5. Their density-of-states mass, that of one band with both spins which would hold as many carriers as all their valleys do, is 8.87 mₑ. Two bands of one spin meet at the edge, to within 5 meV. The other spin's edge lies about 0.89 eV higher.", "HSE06 puts the conduction bottom at zone-boundary point k = (0.5, 0.5, 0), so the electrons' masses may differ from these.", "The gap of these bands, 0.19 eV, is well under HSE06's, 1.14, so a light band's mass is probably too light.", "The remaining notes are on the crystal's structure and ground state.", "The magnetic order is undecided, since the lowest states are too close to rank with confidence.", "The gap depends on the order: in r²SCAN+rVV10 and on the same k-points, another state, with opposed spins and no net moment, has a gap that is 0.23 eV wider."]}, "run_times": {"this_property": ["r²SCAN+rVV10 single point with band energies, 7 runs (16 atoms, 160 k-points, spin-polarised): from 83 s (bands at 1 k-point) to 7.0 min (bands at 320 k-points) on 16 vCPUs (Intel Xeon), summing to 26 min.", "BoltzTraP2, band interpolation and Boltzmann transport (16 atoms, 7 bands, 292 irreducible k-points): 11 s on 4 vCPUs (AMD EPYC).", "Together these used 6.9 vCPU-hours."]}}